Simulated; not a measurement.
{"formula": "Ca2ScPt7Si3", "space_group": "I-4m2", "property": "orbital make-up of the electronic states", "method": {"name": "r²SCAN, with Löwdin's projections of the states", "program": "our DFT code", "known_error": "In our tests on 61 crystals, our DFT code and VASP agreed within 0.05 eV on a centre and 1 point on a share nine times in ten, but another choice of orbitals often changes a share by 10 to 60% of itself, and typically moves a centre by 0.1 eV, or by 0.3 for an early metal's d and 0.7 for a metal's p."}, "notes": ["Our DFT code projects the states on free atoms' orbitals, made orthogonal by Löwdin's method, and our own script averages over energy, so counts and shares are approximate.", "A shell's centre is the mean energy of the middle 80% of its filled states, over all its element's atoms, and its marks are the means around their 10% and 90% points. Its count includes its share of the bonds, so a formally empty shell has one too.", "Energies are from the Fermi level, and states are counted down to −12 eV, or −17 for Sc 3d and Si 3p. A shell may have gaps between its marks, so its centre is a mean and needn't be a level. Weight in a distant band can pull a mark far out, and the centre too.", "Densities of states are of both spins, and are converged to about 5%, except beside narrow peaks and in dips. Those at the Fermi level are averaged over about 0.1 eV, so beside a steep edge they take in its tail.", "The rest of the states lies in shells that aren't named, such as most elements' outer s, or in no orbital, as between the atoms. Most metals' empty p shells aren't projected on, so their neighbours' counts and shares take in part of that weight.", "The empty d shell of Ca is projected on for the shares, and not for the counts.", "The d shells of Ca and Sc are wide enough to take in part of the neighbours' states, so their weight in the filled states and at the Fermi level can be too high.", "These states are calculated without spin–orbit coupling, which would split Pt 5d."], "structure": {"cell": {"a": 4.048, "c": 27.673}, "sites": [["Ca", "4e", 0, 0, 0.1646], ["Sc", "2a", 0, 0, 0], ["Pt", "2b", 0, 0, 0.5], ["Pt", "4e", 0, 0, 0.2934], ["Pt", "4f", 0, 0.5, 0.0729], ["Pt", "4f", 0, 0.5, 0.5731], ["Si", "2c", 0, 0.5, 0.25], ["Si", "4e", 0, 0, 0.3793]], "relaxed_in": "r²SCAN", "starting_structure": "a guess, made by putting other elements into another crystal's structure, and relaxing or resizing it with learned potentials"}, "values": {"filled_shells": {"Sc 3d": {"electrons_per_atom": 1.8, "centre_eV": -3.25, "lower_mark_eV": -6.0, "upper_mark_eV": -0.8}, "Pt 5d": {"electrons_per_atom": 9.1, "centre_eV": -3.83, "lower_mark_eV": -6.0, "upper_mark_eV": -1.9}, "Si 3p": {"electrons_per_atom": 3.1, "centre_eV": -4.05, "lower_mark_eV": -6.6, "upper_mark_eV": -0.7}}, "states_at_the_fermi_level_per_eV_per_atom": 0.24, "mean_states_per_eV_per_atom_in_ranges_from_the_fermi_level": {"−1.5 to 0 eV": 0.39, "−0.3 to 0 eV": 0.25, "0 to 0.3 eV": 0.29, "0 to 1.5 eV": 0.37}, "shares_at_the_fermi_level_percent": {"Si 3p": 36, "Pt 5d": 30, "Ca 3d": 11, "Sc 3d": 5, "the rest": 19}, "states_at_the_fermi_level_per_eV_per_atom_of_its_element": {"Ca 3d": 0.17, "Sc 3d": 0.15, "Pt 5d": 0.13, "Si 3p": 0.38}}, "ground_state": {"method": "r²SCAN", "program": "our DFT code", "energy_above_hull_meV_per_atom": 0, "magnetic_order": "none"}, "notes_on_the_results": {"notes": ["Within 1.5 eV of the Fermi level the density of states, per eV and atom and averaged over about 0.1 eV, is highest (0.63) at −1.25 eV. Within 1.5 eV of the Fermi level it is lowest (0.24) at the Fermi level."]}, "run_times": {"this_property": ["Our DFT code, r²SCAN single point with density of states, 2 runs (13 atoms, 9×9×9 k-mesh, 16×16×16 k-mesh for the density of states): 89 s to 2.9 min each on 16 vCPUs.", "Of these, the runs added for the analysis of the shells (methods run: r²SCAN) used 24 vCPU-minutes.", "Of these, the runs added for the analysis of the Fermi level (methods run: r²SCAN) used 47 vCPU-minutes.", "A calculation may also rest on runs that weren't added for it."]}}